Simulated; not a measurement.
{"series": "Defects on a site of Ga in In0.5Ga0.5As ordered in (001) planes, at the charge -1", "what_changes": "the guest", "about": "These values are gathered from the members' own records, and the series may have further members that aren't given here. A pair of members is compared in the methods that have both. The methods disagree on it if two put it in opposite orders, each by more than any stated margin, and it's otherwise too close to tell if one is within that margin. Signs are counted likewise. A percentage is null where the mean size is within the margin. Agreement between methods doesn't show that they're right.", "quantities": [{"quantity": "the relaxation volume with the Fermi level tied to the valence band's edge, in Å³", "methods_and_checks": ["Plane-wave PAW DFT, from supercells' stresses, with each method on its own lattice. Against measurements, and as a share of their mean size, HSE06 missed the volumes of 12 dopants in Si, Ge, GaAs and diamond by 20% on average, the pressure shifts of 16 levels in Si, Ge, GaAs and InP by 19%, and the traceless dipoles of 6 defects in Si and diamond by 26%, with every clear sign right. Most of those levels' shifts are largely the band's own. No other host was checked, and so no oxide or nitride."], "members": [{"member": "Ag on a site of Ga", "HSE06": 5.6, "DD-r²SCAN": 5.5, "r²SCAN": 5.3}, {"member": "Au on a site of Ga", "HSE06": 3.7, "DD-r²SCAN": 3.8, "r²SCAN": 3.8}, {"member": "Be on a site of Ga", "HSE06": -14.5, "DD-r²SCAN": -13.6, "r²SCAN": -14.1}, {"member": "Cd on a site of Ga", "HSE06": 10.1, "DD-r²SCAN": 10.0, "r²SCAN": 9.8}, {"member": "Co on a site of Ga", "HSE06": -2.6, "DD-r²SCAN": -3.8, "r²SCAN": -5.6}, {"member": "Cr on a site of Ga", "HSE06": 2.8, "DD-r²SCAN": 2.6, "r²SCAN": 1.7}, {"member": "Cu on a site of Ga", "HSE06": -5.3, "DD-r²SCAN": -5.8, "r²SCAN": -6.3}, {"member": "Fe on a site of Ga", "HSE06": 0.5, "DD-r²SCAN": -0.6, "r²SCAN": -2.1}, {"member": "Hg on a site of Ga", "HSE06": 10.3, "DD-r²SCAN": 10.3, "r²SCAN": 10.3}, {"member": "Mn on a site of Ga", "HSE06": 4.8, "DD-r²SCAN": 4.3, "r²SCAN": 3.1}, {"member": "Ni on a site of Ga", "HSE06": -4.9, "DD-r²SCAN": -5.8, "r²SCAN": -7.5}, {"member": "Pd on a site of Ga", "HSE06": -3.1, "DD-r²SCAN": -2.4, "r²SCAN": -2.3}, {"member": "Pt on a site of Ga", "HSE06": -3.6, "DD-r²SCAN": -2.9, "r²SCAN": -2.6}, {"member": "Rh on a site of Ga", "HSE06": -5.9, "DD-r²SCAN": -4.9, "r²SCAN": -4.8}, {"member": "Zn on a site of Ga", "HSE06": -0.6, "DD-r²SCAN": -1.1, "r²SCAN": -1.6}, {"member": "a vacancy of Ga", "HSE06": -9.3, "DD-r²SCAN": -10.4, "r²SCAN": -13.9}], "agreement": {"margin": 0.7, "all methods": {"on_each_member's_sign": {"agree": 14, "disagree": 0, "too_close_to_tell": 2}, "on_each_pair's_order": {"agree": 105, "disagree": 3, "too_close_to_tell": 12}}, "DD-r²SCAN against HSE06": {"on_each_member's_sign": {"agree": 14, "disagree": 0, "too_close_to_tell": 2}, "on_each_pair's_order": {"agree": 111, "disagree": 2, "too_close_to_tell": 7}, "mean_difference": -0.175, "mean_absolute_difference_as_percent_of_the_mean_size": 11.0, "mean_absolute_difference_in_changes_between_members_as_percent_of_their_mean_size": 10.7}, "r²SCAN against HSE06": {"on_each_member's_sign": {"agree": 14, "disagree": 0, "too_close_to_tell": 2}, "on_each_pair's_order": {"agree": 105, "disagree": 3, "too_close_to_tell": 12}, "mean_difference": -0.925, "mean_absolute_difference_as_percent_of_the_mean_size": 24.7, "mean_absolute_difference_in_changes_between_members_as_percent_of_their_mean_size": 23.5}}}]}